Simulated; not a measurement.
{"property": "how strain changes a point defect's energies", "host": "rock-salt MgO", "formula": "MgO", "defect": "B on a site of Mg paired with N on a site of O", "symbol": "B_Mg–N_O", "method": "Plane-wave PAW DFT, in a supercell of 160 sites with one k-point away from Γ, Gaussian smearing of 0.01 eV and no symmetry, at 0 K and without vibrations, dispersion or spin–orbit coupling. Each charge starts from its own lowest site, structure and spin, which a search of many sites, rebonded shapes and random moves had found in r²SCAN and HSE06, without strain and with an older build. HSE06 relaxed the atoms to 0.005 eV/Å without strain, and to 0.01 at each strain of the series. DD-r²SCAN and r²SCAN each moved the atoms again, without strain. Each method has its own lattice and elastic constants, and its cutoff's middle is 510 eV in HSE06, 570 eV in DD-r²SCAN and 570 eV in r²SCAN. DD-r²SCAN is a dielectric-dependent global hybrid on r²SCAN, whose 33.3% of exact exchange is the inverse of r²SCAN's optical permittivity. G₀W₀ gives only the slope of the host's gap, on r²SCAN's orbitals and lattice and among 6×6×6 k-points. Each relaxed cell was searched for lower electronic states. A strained one starts from the unstrained structure and magnetic order, so another form may come lower under strain. Dipoles come from the stress less the perfect supercell's, averaged over the defect's own symmetry. Charged formation energies have Kumagai and Oba's correction, with r²SCAN's static permittivity and its slope in the strain. Their dipoles take the band edge's own slope, in place of the program's estimated offset.", "known_error": "Against measurements, and as a share of their mean size, HSE06 missed the volumes of 12 dopants in Si, Ge, GaAs and diamond by 20% on average, the pressure shifts of 16 levels in Si, Ge, GaAs and InP by 19%, and the traceless dipoles of 6 defects in Si and diamond by 26%, with every clear sign right. Most of those levels' shifts are largely the band's own. No other host was checked, and so no oxide or nitride.", "definitions": "Strain and stress are positive in tension. The conventional cell's a lies along x and its b in the plane of x and y, and tensors are listed as xx, yy, zz, yz, xz and xy. The elastic dipole is minus the formation energy's slope in the strain, with the atoms' chemical potentials fixed. The relaxation volume is that energy's slope in the pressure, where 1 Å³ is 6.24 meV/GPa. It's the crystal's change of volume at a fixed number of sites. An atom's listed neighbours are only its nearest, and may leave out bonds that are over about a tenth longer. A charged defect's values depend on where its electrons go, and have the Fermi level tied to the valence band's top unless they name the conduction band. Where a strain splits either edge, dipoles and slopes take its mean, while the series takes the highest valence state and the lowest conduction one. Under biaxial strain the crystal is a film on the named plane with a free face, and under uniaxial stress a bar along the named direction with free sides, both by linear elasticity. Slopes are for the printed orientation under each equivalent plane or direction. The series takes at each sign the one that lowers the energy most, as if the defect could turn. Each charge is oriented and turned by itself, so the difference of two charges' printed slopes needn't be a level's.", "notes": ["By the search it can also take the charge +4, at which it wasn't strained."], "host_crystal": {"space_group": "Fm-3m", "a_b_c_Å": {"HSE06": [4.202, 4.202, 4.202], "DD-r²SCAN": [4.166, 4.166, 4.166], "r²SCAN": [4.204, 4.204, 4.204]}, "volume_per_atom_Å3": {"HSE06": 9.27, "DD-r²SCAN": 9.04, "r²SCAN": 9.29}, "bulk_modulus_GPa": {"HSE06": 167, "DD-r²SCAN": 181, "r²SCAN": 167}, "elastic_constants_in_HSE06_GPa": {"C11": 306, "C12": 97, "C44": 155}, "band_gap_eV": {"HSE06": 6.55, "DD-r²SCAN": 8.94, "r²SCAN": 5.69}, "gap_under_pressure_meV_per_GPa": {"HSE06": 64.5, "DD-r²SCAN": 64.7, "r²SCAN": 61.2, "G₀W₀": 73.0}, "dipole_to_add_per_unit_charge_for_the_conduction_band_in_HSE06_eV": [10.8, 10.8, 10.8, 0.0, 0.0, 0.0]}, "states": [{"charge": 0, "net_spin_μB": 0, "structure_in_HSE06": {"point_group_within_0.1_Å": "m", "in_words": "One N has 1 B at 1.41 Å and 5 Mg at 2.12 to 2.29 Å, and lies 0.24 Å from a site of O, which in the perfect crystal has 6 neighbours at a mean 2.10 Å. One B lies between the sites, with 1 N at 1.41 Å and 2 O at 1.46 Å. A site of Mg, which in the perfect crystal has 6 neighbours at a mean 2.10 Å, is empty, with 2 O at 1.80 to 1.81 Å, 1 N at 1.89 Å and 3 O at 2.25 to 2.26 Å from its middle. The host's other largest moves are O by 0.32 Å and O by 0.32 Å.", "nearest_atoms_Å": ["N 1.05 0.12 -0.12", "B -0.21 -0.32 0.32", "O -0.76 0.10 1.60", "O -0.76 -1.60 -0.10", "Mg 1.37 -1.98 -0.22", "Mg 1.37 0.22 1.97", "Mg 1.18 0.19 -2.27", "Mg 1.18 2.28 -0.19", "O -3.09 0.20 -0.20", "O -0.86 0.20 -2.46", "O -0.86 2.46 -0.20", "Mg 3.33 0.20 -0.19"]}, "Bader_charges_and_volumes_in_HSE06": "N -2.38 e and 15.6 Å³; B +2.32 e and 1.8 Å³; the perfect host's Mg +1.74 e and 4.5 Å³; the perfect host's O -1.74 e and 14.1 Å³", "elastic_dipole_eV": {"HSE06": [2.3, 3.8, 3.8, -2.2, 3.0, -3.0], "DD-r²SCAN": [2.2, 3.8, 3.8, -2.3, 3.1, -3.1], "r²SCAN": [2.1, 3.6, 3.6, -2.2, 3.0, -3.0]}, "relaxation_volume_Å3": {"HSE06": 3.1, "DD-r²SCAN": 2.9, "r²SCAN": 2.9}, "slopes_of_the_formation_energy": {"meV_per_%_of_biaxial_strain": {"(0 0 1), (0 1 0)": {"HSE06": -36, "DD-r²SCAN": -38, "r²SCAN": -34}, "(1 0 0)": {"HSE06": -61, "DD-r²SCAN": -63, "r²SCAN": -59}}, "meV_per_%_of_strain_under_uniaxial_stress": {"[1 1 0], [1 0 -1]": {"HSE06": 14, "DD-r²SCAN": 15, "r²SCAN": 15}, "[1 -1 0], [1 0 1]": {"HSE06": -48, "DD-r²SCAN": -50, "r²SCAN": -47}, "[0 1 1]": {"HSE06": -6, "DD-r²SCAN": -5, "r²SCAN": -5}, "[0 1 -1]": {"HSE06": -52, "DD-r²SCAN": -54, "r²SCAN": -51}}}}, {"charge": -2, "net_spin_μB": 0, "structure_in_HSE06": {"point_group_within_0.1_Å": "4mm", "in_words": "One N has 1 B at 1.33 Å and 5 Mg at 2.07 to 2.17 Å, and lies on a site of O, which in the perfect crystal has 6 neighbours at a mean 2.10 Å. One B has 1 N at 1.33 Å, and lies 0.80 Å from a site of Mg, which in the perfect crystal has 6 neighbours at a mean 2.10 Å.", "nearest_atoms_Å": ["N 0.67 0.00 0.00", "B -0.67 0.00 0.00", "Mg 2.74 0.00 0.00", "Mg 0.59 0.00 -2.17", "Mg 0.59 0.00 2.17", "Mg 0.59 -2.17 0.00", "Mg 0.59 2.17 0.00"]}, "Bader_charges_and_volumes_in_HSE06": "N -2.49 e and 15.6 Å³; B +0.81 e and 9.1 Å³", "elastic_dipole_eV": {"HSE06": [10.4, 19.5, 19.5, 0.0, 0.0, 0.0], "DD-r²SCAN": [10.9, 21.0, 21.0, 0.0, 0.0, 0.0], "r²SCAN": [10.2, 19.2, 19.2, 0.0, 0.0, 0.0]}, "relaxation_volume_Å3": {"HSE06": 15.8, "DD-r²SCAN": 15.7, "r²SCAN": 15.6}, "relaxation_volume_with_the_Fermi_level_at_the_conduction_band_Å3": {"HSE06": -4.8, "DD-r²SCAN": -5.1, "r²SCAN": -4.0}, "slopes_of_the_formation_energy": {"meV_per_%_of_biaxial_strain": {"(0 0 1), (0 1 0)": {"HSE06": -175, "DD-r²SCAN": -193, "r²SCAN": -176}, "(1 0 0)": {"HSE06": -324, "DD-r²SCAN": -355, "r²SCAN": -322}}, "meV_per_%_of_strain_under_uniaxial_stress": {"[1 1 0], [1 -1 0], [1 0 -1], [1 0 1]": {"HSE06": -84, "DD-r²SCAN": -91, "r²SCAN": -84}, "[0 1 1], [0 1 -1]": {"HSE06": -155, "DD-r²SCAN": -167, "r²SCAN": -153}}}}], "levels": [{"transition": "(0/-2)", "above_the_valence_band_eV": {"HSE06": 6.22, "DD-r²SCAN": 7.52, "r²SCAN": 5.38}, "growth_of_its_distance_from_the_valence_band_meV_per_GPa": {"HSE06": 40, "DD-r²SCAN": 40, "r²SCAN": 39}, "growth_of_its_distance_from_the_conduction_band_meV_per_GPa": {"HSE06": 25, "DD-r²SCAN": 25, "r²SCAN": 22}}], "agreement_of_the_methods": "Each of the defect's volumes and slopes has 3 methods. Of the 14 that aren't close to zero, they agree on every sign, and their range is a median 8% of the largest size. They agree on the order of the charges' volumes.", "series_in_HSE06": {"hydrostatic_pressure": {"volume_change_%": [-1.5, 0.0, 1.5], "pressure_GPa": [2.59, 0.0, -2.42], "band_gap_eV": [6.718, 6.554, 6.395], "charge_0": {"change_in_formation_energy_meV": [46, 0, -51], "mean_distance_from_N_to_its_1_nearest_B_Å": [1.41, 1.412, 1.415], "mean_distance_from_B_to_its_1_nearest_N_Å": [1.41, 1.412, 1.415]}, "charge_-2": {"change_in_formation_energy_meV": [243, 0, -244], "mean_distance_from_N_to_its_1_nearest_B_Å": [1.335, 1.332, 1.328], "mean_distance_from_B_to_its_1_nearest_N_Å": [1.335, 1.332, 1.328]}, "(0/-2)_above_the_valence_band_eV": [6.32, 6.222, 6.126]}, "biaxial_strain_on_(0 0 1)_unless_another_is_named": {"strain_%": [-2.0, -1.0, 0.0, 1.0, 2.0], "stress_GPa": [-7.76, -3.63, 0.0, 3.2, 6.02], "volume_change_per_unit_strain": 1.36, "band_gap_eV": [6.792, 6.671, 6.554, 6.392, 6.232], "rise_of_the_valence_top_beyond_its_mean_slope_meV": [51, 29, 0, 15, 28], "charge_0": {"plane": ["(0 0 1)", "(0 0 1)", null, "(1 0 0)", "(1 0 0)"], "change_in_formation_energy_meV": [39, 28, 0, -68, -151], "mean_distance_from_N_to_its_1_nearest_B_Å": [1.406, 1.409, 1.412, 1.414, 1.414], "mean_distance_from_B_to_its_1_nearest_N_Å": [1.406, 1.409, 1.412, 1.414, 1.414]}, "charge_-2": {"plane": ["(0 0 1)", "(0 0 1)", null, "(1 0 0)", "(1 0 0)"], "change_in_formation_energy_meV": [219, 109, 0, -350, -695], "mean_distance_from_N_to_its_1_nearest_B_Å": [1.338, 1.335, 1.332, 1.329, 1.325], "mean_distance_from_B_to_its_1_nearest_N_Å": [1.338, 1.335, 1.332, 1.329, 1.325]}, "(0/-2)_above_the_valence_band_eV": [6.312, 6.262, 6.222, 6.081, 5.95]}, "uniaxial_stress_along_[1 1 0]_unless_another_is_named": {"strain_%": [-1.0, 0.0, 1.0], "stress_GPa": [-3.36, 0.0, 3.15], "volume_change_per_unit_strain": 0.65, "band_gap_eV": [6.59, 6.554, 6.438], "rise_of_the_valence_top_beyond_its_mean_slope_meV": [33, 0, 45], "charge_0": {"direction": ["[1 1 0]", null, "[0 1 -1]"], "change_in_formation_energy_meV": [-17, 0, -54], "mean_distance_from_N_to_its_1_nearest_B_Å": [1.41, 1.412, 1.413], "mean_distance_from_B_to_its_1_nearest_N_Å": [1.41, 1.412, 1.413]}, "charge_-2": {"direction": ["[1 1 0]", null, "[0 1 1]"], "change_in_formation_energy_meV": [12, 0, -248], "mean_distance_from_N_to_its_1_nearest_B_Å": [1.333, 1.332, 1.33], "mean_distance_from_B_to_its_1_nearest_N_Å": [1.333, 1.332, 1.33]}, "(0/-2)_above_the_valence_band_eV": [6.236, 6.222, 6.125]}}, "run_times": ["HSE06 relaxation and search for lower states of the perfect supercell, in the DFT code (160 atoms): 27 s on one H100.", "HSE06 relaxation and search for lower states, in the DFT code, 2 runs (160 atoms): 27 to 31 s each on one H100.", "HSE06 relaxations and searches for lower states under strain of the perfect supercell, in the DFT code, 2 runs (160 atoms): 40 to 42 s each on one H100.", "HSE06 relaxations and searches for lower states under strain of the perfect supercell, in the DFT code, 4 runs (160 atoms): 38 to 85 s each on one H200.", "HSE06 relaxations and searches for lower states under strain, in the DFT code, 2 runs (160 atoms): 169 to 180 s each on one H100.", "DD-r²SCAN relaxation and search for lower states of the perfect supercell, in the DFT code (160 atoms): 33 s on one H200.", "DD-r²SCAN relaxation and search for lower states, in the DFT code, 2 runs (160 atoms): 37 to 45 s each on one H100.", "r²SCAN relaxation and search for lower states of the perfect supercell, in the DFT code (160 atoms): 104 s on 8 vCPUs (AMD EPYC).", "r²SCAN relaxation and search for lower states, in the DFT code, 2 runs (160 atoms): 228 to 506 s each on 8 vCPUs (Intel Xeon)."]}